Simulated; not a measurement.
{"formula": "Cs12PaO7", "space_group": "R-3", "property": "Bader charges", "method": {"name": "r²SCAN+rVV10, with Bader's analysis of the density", "program": "our DFT code", "known_error": "In our tests on over 100 crystals, our DFT code's and VASP's mean charges of an element differed by 0.01 e in the median, and by about 0.3 e at most, in perchlorates, where our DFT code's match a calculation with all the electrons."}, "notes": ["Sites are numbered by element in the order of the structure's list, and are given only where an element's atoms differ by 0.05 e or more.", "A Bader charge is not an oxidation state: in a salt it's usually smaller, and in an alloy it also counts how the atoms share the space.", "Our own script averages the atoms' charges, and gives any maximum of the density on a bond between two like atoms of a non-metal or metalloid to those atoms.", "Electrons between the atoms, as in an electride, count as an atom's unless the density has a maximum there.", "The values leave out spin–orbit coupling.", "The remaining notes are on the crystal's structure and ground state.", "Few compounds of Pa have been made, so a missing competing phase is likelier than usual.", "Without a U, r²SCAN+rVV10 can turn an insulating oxide or halide with moments into a metal."], "caution": "The crystal's structure or ground state is in some doubt; see the notes after the results.", "values": {"mean_charges_e": {"Cs": 0.57, "Pa": 2.83, "O": -1.38}, "charges_of_unlike_sites_e": {"Cs1": 0.62, "Cs2": 0.51, "O1": -1.42, "O2": -1.37}, "mean_basin_volumes_Å3": {"Cs": 60.5, "Pa": 16.0, "O": 18.9}}, "structure": {"cell": {"a": 17.437, "c": 10.197}, "sites": [["Cs", "18f", 0.0335, 0.1394, 0.3269], ["Cs", "18f", 0.0786, 0.8251, 0.0069], ["Pa", "3a", 0, 0, 0], ["O", "3b", 0, 0, 0.5], ["O", "18f", 0.0282, 0.1161, 0.8788]], "relaxed_in": "r²SCAN+rVV10", "starting_structure": "a guess, made by putting other elements into another crystal's structure, and relaxing or resizing it with learned potentials"}, "ground_state": {"method": "r²SCAN+rVV10", "program": "our DFT code", "energy_above_hull_meV_per_atom": 14, "magnetic_order": "ferromagnetic", "kind_of_order_is_decided_in_this_method": false}, "notes_on_the_results": {"notes": ["The basins leave out 2% of the cell, where the density is under 0.001 electrons per bohr³.", "The remaining notes are on the crystal's structure and ground state.", "The magnetic order is undecided, since a rougher run with opposed spins, which are slight within the atomic spheres, ended near or below parallel spins and wasn't followed up. DFT often gives a metal weak moments that the real one lacks, so this one's may not be real.", "The ground state's Fermi level lies about 1.2 eV above a gap of about 0.4 eV, with 3 electrons between them for every 20 atoms. DFT can miss strong correlation in the 5f bands of protactinium, so the real states at the Fermi level may be quite different."]}, "run_times": {"this_property": ["Our DFT code, r²SCAN+rVV10 single point with Bader charges (20 atoms, 5×5×5 k-mesh, spin-polarised): 2.0 min on 16 vCPUs (AMD EPYC)."]}}